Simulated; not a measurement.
{"formula": "Ca2Rh12Si7", "space_group": "P-6", "property": "Bader charges", "method": {"name": "r²SCAN, with Bader's analysis of the density", "program": "our DFT code", "known_error": "In our tests on over 100 crystals, our DFT code's and VASP's mean charges of an element differed by 0.01 e in the median, and by about 0.3 e at most, in perchlorates, where our DFT code's match a calculation with all the electrons."}, "notes": ["Sites are numbered by element in the order of the structure's list, and are given only where an element's atoms differ by 0.05 e or more.", "A Bader charge is not an oxidation state: in a salt it's usually smaller, and in an alloy it also counts how the atoms share the space.", "Our own script averages the atoms' charges, and gives any maximum of the density on a bond between two like atoms of a non-metal or metalloid to those atoms.", "Electrons between the atoms, as in an electride, count as an atom's unless the density has a maximum there."], "caution": "The crystal's structure or ground state is in some doubt; see the notes after the results.", "structure": {"cell": {"a": 9.604, "c": 3.86}, "sites": [["Ca", "1a", 0, 0, 0], ["Ca", "1d", "1/3", "2/3", 0.5], ["Rh", "3j", 0.1051, 0.3977, 0], ["Rh", "3j", 0.3908, 0.2115, 0], ["Rh", "3k", 0.0526, 0.7726, 0.5], ["Rh", "3k", 0.5426, 0.1101, 0.5], ["Si", "1e", "2/3", "1/3", 0], ["Si", "3j", 0.0691, 0.6243, 0], ["Si", "3k", 0.2697, 0.043, 0.5]], "relaxed_in": "r²SCAN", "starting_structure": "a guess, made by putting other elements into another crystal's structure, and relaxing or resizing it with learned potentials"}, "values": {"mean_charges_e": {"Ca": 1.41, "Rh": -0.73, "Si": 0.85}, "charges_of_unlike_sites_e": {"Rh1": -0.82, "Rh2": -0.97, "Rh3": -0.78, "Rh4": -0.36, "Si1": 1.12, "Si2": 0.82, "Si3": 0.8}, "mean_basin_volumes_Å3": {"Ca": 12.3, "Rh": 17.3, "Si": 10.9}}, "ground_state": {"method": "r²SCAN", "program": "our DFT code", "energy_above_hull_meV_per_atom": 0, "magnetic_order": "none"}, "notes_on_the_results": {"notes": ["The remaining notes are on the crystal's structure and ground state.", "Learned potentials relaxed some other structures of this formula and put them higher, and DFT didn't calculate them, so one may still be lower."]}, "run_times": {"this_property": ["Our DFT code, r²SCAN single point with Bader charges (21 atoms, 325 k-points): 35 s on 16 vCPUs (AMD EPYC)."]}}